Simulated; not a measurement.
{"material": "Pn-3m Cu₂O(111) on Pnma SrZnO₂(001)", "family": "junctions of semiconductors and insulators", "design": {"substrate": "SrZnO2", "film": "Cu2O", "fit": 1}, "method": "One abrupt interface between two stoichiometric slabs in vacuum, at 0 K, with the film strained to the substrate. Indices are on the axes of each space group's standard setting. Each crystal was relaxed beforehand in r²SCAN+rVV10 in VASP. The learned potential PET-MAD ranked its faces and endings, and with D3 chose the arrangement, and but for magnetic metals and some other magnets set the film's thinning and inner displacements and each slab's far face, which DFT holds as they are. r²SCAN+rVV10 in our DFT code (PAW, 480 eV, dipole correction) relaxed up to 6 Å on each side of the interface, and the same atoms of each slab alone, for up to three pairs of endings. The values are those of the pair with the highest work of separation less the cost of its two cuts, which is the potential's less what the bare slabs gain in DFT. Band edges are those of the unstrained bulk crystals in HSE06, plus any spin–orbit shift from r²SCAN in VASP, lined up by the atoms' potentials in each slab's middle, and followed to the interface along any field there.", "check_against_measurements": {"summary": "The valence offsets were compared with published measurements on 103 pairs, whatever face was measured, and the conduction offsets on 40, many of them derived from measured gaps. They were 0.91 and 0.93 eV off (root mean square). Half of the valence offsets were within 0.38 eV, but 19 missed by over 1 eV, and the worst by 3.9 eV. Sorted afterwards, those with a face that is said to be made neutral by a partly filled plane, or with a warning of a field, did no better than predicting no change, and those with a gap of over 6 eV were about 1.2 eV off. The work and the dipole are unchecked. About a fifth of the library was added after this comparison: most of its magnets, ordered alloys and semimetals, every crystal of over 24 atoms, and those with Pr, Nd or a noble gas.", "properties": {"valence offset": {"bar": "missed, with a mean error in a change of 0.92 eV, against a bar of 0.35 and 1.76 for predicting no change", "least_change_taken_as_resolved": "0.95 eV"}, "conduction offset": {"bar": "missed, with a mean error in a change of 0.70 eV, against a bar of 0.35 and 1.42 for predicting no change", "least_change_taken_as_resolved": "0.95 eV"}}}, "warnings": ["Nothing tests how far the two crystals would react in time, or whether this interface could be grown. Other faces, endings or oxygen contents can give very different values."], "substrate": {"formula": "SrZnO2", "space_group": "Pnma", "lattice_lengths_A": [5.791, 3.333, 11.318], "face": "(001)", "cells_in_the_ending": 1, "outer_planes_before_relaxing": "O, SrZn at 1.0 Å, O₂ at 2.4 Å", "on_the_relaxed_bare_face": "each element's outermost atom lies at a depth of 0.0 Å for O, 0.7 Å for Zn and 1.0 Å for Sr", "hse06_gap_eV": 3.86, "r2scan_rvv10_gap_without_spin_orbit_coupling_eV": 2.74, "spin_orbit_coupling_included": true, "bare_ionisation_energy_eV": 6.43, "bare_electron_affinity_eV": 2.57}, "film": {"formula": "Cu2O", "space_group": "Pn-3m", "lattice_lengths_A": [4.24, 4.24, 4.24], "face": "(111)", "cells_in_the_ending": 1, "outer_planes_before_relaxing": "O, Cu₄ at 0.6 Å, O at 1.2 Å, O at 2.4 Å", "on_the_relaxed_bare_face": "each element's outermost atom lies at a depth of 0.0 Å for O and 0.8 Å for Cu", "note": "The lattice lengths are the unstrained crystal's, and the bare levels the strained film's.", "hse06_gap_eV": 1.95, "r2scan_rvv10_gap_without_spin_orbit_coupling_eV": 0.79, "spin_orbit_coupling_included": true, "bare_ionisation_energy_eV": 5.83, "bare_electron_affinity_eV": 3.88}, "fit": "2 cells of Cu₂O(111) on 3 of SrZnO₂(001), with [10-1] along [100], in 57.9 Å² and 204 atoms; the film is strained by −3.4% and −3.7% in the plane and +6.0% along its normal", "values": {"valence_offset_eV": 1.81, "conduction_offset_eV": -0.09, "work_of_separation_J_per_m2": 1.74, "shortest_distance_across_A": 1.87, "interface_dipole_eV": 1.22, "alignment": "between types I and II, as the two conduction edges are nearly level"}, "standard_errors": {}, "definitions": {"valence_offset_eV": "The film's valence edge less the substrate's.", "conduction_offset_eV": "The film's conduction edge less the substrate's.", "work_of_separation_J_per_m2": "The energy to part the interface into two relaxed slabs, with the film still strained.", "shortest_distance_across_A": "The shortest distance between an atom of the substrate and one of the film.", "interface_dipole_eV": "How far joining raises the film's levels against the substrate's, from where a common vacuum level puts them."}, "search": ["the learned potential PET-MAD, with D3's dispersion, relaxed 32 placings, and has a work of separation of 1.84 J/m² for this one", "SrZnO₂ ends, before relaxing and in one cell of its face, in O, SrZn at 1.0 Å, O₂ at 2.4 Å", "Cu₂O ends, before relaxing and in one cell of its face, in O, Cu₄ at 0.6 Å, O at 1.2 Å, O at 2.4 Å"], "other_endings": [], "bonding": "shortest distance across 1.87 Å (Cu–O, the film's atom first); contacts within 1.17 times their covalent radii and 0.7 Å of both atoms' shortest: Cu–O 5.2 per nm² at 1.87–2.13 Å, O–Sr 5.2 per nm² at 2.46–2.94 Å, Cu–Zn 1.7 per nm² at 2.88 Å, Cu–Sr 5.2 per nm² at 3.09–3.52 Å", "structure": {"cell_A": [[0.0, 5.791, 0.0], [-9.999, 0.0, 0.0], [0.0, 0.0, 57.6]], "symbols": "O Zn Sr O O Sr Zn O O Zn Sr O O Sr Zn O O Zn Sr O O Sr Zn O O Zn Sr O O Sr Zn O O Zn Sr O O Sr Zn O O Zn Sr O O Sr Zn O O Zn Sr O O Sr Zn O O Zn Sr O O Sr Zn O O Zn Sr O O Sr Zn O O Zn Sr O O Sr Zn O O Zn Sr O O Sr Zn O O Zn Sr O O Sr Zn O O Cu Cu Cu Cu O O Cu Cu Cu Cu O O Cu Cu Cu Cu O O Cu Cu Cu Cu O O Cu Cu Cu Cu O O Cu Cu Cu Cu O O Cu Cu Cu Cu O O Cu Cu Cu Cu O O Cu Cu Cu Cu O O Cu Cu Cu Cu O O Cu Cu Cu Cu O O Cu Cu Cu Cu O O Cu Cu Cu Cu O O Cu Cu Cu Cu O O Cu Cu Cu Cu O O Cu Cu Cu Cu O O Cu Cu Cu Cu O O Cu Cu Cu Cu O", "substrate_atoms": 96, "positions_from_the_learned_potential_A": [[-4.17, 4.41, 6.52], [-5.83, 3.94, 7.22], [-4.17, 0.88, 7.47], [-5.83, 2.44, 8.52], [-5.83, 5.42, 8.84], [-4.17, 3.9, 9.96], [-5.83, 1.1, 10.08], [-4.16, 1.49, 11.06], [-5.83, 4.29, 11.95], [-4.17, 4.61, 12.96], [-5.83, 1.78, 12.98], [-4.17, 0.29, 14.23], [-4.17, 3.19, 14.4], [-5.83, 4.68, 15.66], [-4.17, 1.71, 15.67], [-5.83, 1.39, 16.69], [-4.17, 4.4, 17.6], [-5.83, 4.08, 18.62], [-4.17, 1.11, 18.64], [-5.83, 2.61, 19.89], [-5.83, 5.5, 20.06], [-4.17, 4.01, 21.32], [-5.83, 1.18, 21.33], [-4.17, 1.5, 22.35], [-5.8, 4.34, 23.29], [-4.13, 4.7, 24.28], [-5.82, 1.87, 24.29], [-4.19, 0.36, 25.63], [-4.08, 3.26, 25.74], [-5.83, 4.68, 26.83], [-4.2, 1.78, 27.1], [-5.92, 2.44, 27.84], [-0.83, 4.41, 6.52], [-2.5, 3.94, 7.22], [-0.83, 0.88, 7.47], [-2.5, 2.44, 8.52], [-2.5, 5.42, 8.84], [-0.83, 3.9, 9.96], [-2.5, 1.1, 10.08], [-0.83, 1.49, 11.06], [-2.5, 4.29, 11.95], [-0.83, 4.61, 12.96], [-2.5, 1.78, 12.98], [-0.83, 0.29, 14.23], [-0.83, 3.19, 14.4], [-2.5, 4.68, 15.66], [-0.83, 1.71, 15.67], [-2.5, 1.39, 16.69], [-0.83, 4.4, 17.6], [-2.5, 4.08, 18.62], [-0.83, 1.11, 18.64], [-2.5, 2.61, 19.89], [-2.5, 5.5, 20.06], [-0.83, 4.01, 21.32], [-2.5, 1.18, 21.33], [-0.83, 1.5, 22.35], [-2.51, 4.33, 23.25], [-0.85, 4.66, 24.23], [-2.51, 1.83, 24.31], [-0.87, 0.3, 25.52], [-0.86, 3.23, 25.7], [-2.44, 4.71, 26.95], [-0.82, 1.77, 26.99], [-2.47, 1.27, 27.89], [-7.5, 4.41, 6.52], [-9.16, 3.94, 7.22], [-7.5, 0.88, 7.47], [-9.17, 2.44, 8.52], [-9.17, 5.42, 8.84], [-7.5, 3.9, 9.96], [-9.16, 1.1, 10.08], [-7.5, 1.49, 11.06], [-9.17, 4.29, 11.95], [-7.5, 4.61, 12.96], [-9.17, 1.78, 12.98], [-7.5, 0.29, 14.23], [-7.5, 3.19, 14.4], [-9.17, 4.68, 15.66], [-7.5, 1.71, 15.67], [-9.17, 1.39, 16.69], [-7.5, 4.4, 17.6], [-9.17, 4.08, 18.62], [-7.5, 1.11, 18.64], [-9.17, 2.61, 19.89], [-9.17, 5.5, 20.06], [-7.5, 4.01, 21.32], [-9.17, 1.18, 21.33], [-7.5, 1.5, 22.35], [-9.17, 4.35, 23.24], [-7.5, 4.71, 24.21], [-9.17, 1.83, 24.29], [-7.42, 0.36, 25.53], [-7.57, 3.27, 25.62], [-9.17, 4.74, 26.85], [-7.52, 1.8, 26.96], [-9.15, 1.26, 27.74], [-6.88, 2.9, 51.08], [-5.22, 5.35, 50.2], [-7.62, 4.34, 50.28], [-7.74, 1.54, 50.27], [-5.26, 2.92, 50.3], [-8.54, 0.01, 49.62], [-5.22, 0.36, 48.48], [-8.55, 0.22, 47.78], [-6.08, 1.79, 47.75], [-6.04, 4.73, 47.65], [-8.57, 3.21, 47.71], [-6.89, 3.24, 47.0], [-8.56, 0.35, 45.94], [-6.9, 3.25, 45.18], [-4.39, 4.7, 45.18], [-4.39, 1.8, 45.18], [-6.9, 0.35, 45.18], [-5.23, 0.35, 44.43], [-6.9, 3.25, 43.34], [-5.23, 0.35, 42.59], [-7.73, 4.7, 42.59], [-7.73, 1.8, 42.59], [-5.23, 3.25, 42.59], [-8.56, 0.35, 41.84], [-5.23, 0.35, 40.74], [-8.56, 0.35, 39.99], [-6.06, 1.8, 39.99], [-6.06, 4.7, 39.99], [-8.56, 3.25, 39.99], [-6.89, 3.25, 39.24], [-8.56, 0.35, 38.15], [-6.9, 3.25, 37.4], [-4.39, 4.7, 37.4], [-4.39, 1.8, 37.4], [-6.9, 0.35, 37.4], [-5.23, 0.35, 36.65], [-6.9, 3.25, 35.55], [-5.23, 0.35, 34.8], [-7.73, 4.7, 34.8], [-7.73, 1.8, 34.8], [-5.23, 3.25, 34.8], [-8.56, 0.35, 34.06], [-5.28, 0.3, 32.96], [-8.58, 0.45, 32.23], [-6.12, 1.76, 32.18], [-6.1, 4.64, 32.16], [-8.61, 3.29, 32.06], [-6.92, 3.21, 31.34], [-8.62, 0.64, 30.43], [-6.5, 2.84, 29.56], [-4.4, 4.45, 29.88], [-4.51, 1.37, 29.97], [-6.92, 0.24, 29.83], [-5.29, 5.75, 28.98], [-1.88, 0.01, 51.08], [-0.22, 2.46, 50.2], [-2.62, 1.45, 50.28], [-2.74, 4.44, 50.27], [-0.26, 0.02, 50.3], [-3.54, 2.91, 49.62], [-0.22, 3.25, 48.48], [-3.55, 3.12, 47.78], [-1.08, 4.68, 47.75], [-1.04, 1.83, 47.65], [-3.57, 0.32, 47.71], [-1.89, 0.35, 47.0], [-3.56, 3.25, 45.94], [-1.9, 0.35, 45.18], [-9.39, 1.8, 45.18], [-9.39, 4.7, 45.18], [-1.9, 3.25, 45.18], [-0.23, 3.25, 44.43], [-1.9, 0.35, 43.34], [-0.23, 3.25, 42.59], [-2.73, 1.8, 42.59], [-2.73, 4.7, 42.59], [-0.23, 0.35, 42.59], [-3.56, 3.25, 41.84], [-0.23, 3.25, 40.74], [-3.56, 3.25, 39.99], [-1.06, 4.7, 39.99], [-1.06, 1.8, 39.99], [-3.56, 0.35, 39.99], [-1.89, 0.35, 39.24], [-3.56, 3.25, 38.15], [-1.9, 0.35, 37.4], [-9.39, 1.8, 37.4], [-9.39, 4.7, 37.4], [-1.9, 3.25, 37.4], [-0.23, 3.25, 36.65], [-1.9, 0.35, 35.55], [-0.23, 3.25, 34.8], [-2.73, 1.8, 34.8], [-2.73, 4.7, 34.8], [-0.23, 0.35, 34.8], [-3.56, 3.25, 34.08], [-0.22, 3.28, 32.97], [-3.56, 3.16, 32.26], [-1.06, 4.71, 32.18], [-1.06, 1.83, 32.22], [-3.58, 0.27, 32.23], [-1.91, 0.38, 31.45], [-3.55, 2.94, 30.45], [-2.09, 0.74, 29.63], [-9.46, 2.18, 29.61], [-9.56, 4.92, 29.92], [-1.84, 3.35, 29.88], [-0.38, 3.71, 28.81]], "relaxed_positions_A": [[-4.17, 4.41, 6.52], [-5.83, 3.94, 7.22], [-4.17, 0.88, 7.47], [-5.83, 2.44, 8.52], [-5.83, 5.42, 8.84], [-4.17, 3.9, 9.96], [-5.83, 1.1, 10.08], [-4.16, 1.49, 11.06], [-5.83, 4.29, 11.95], [-4.17, 4.61, 12.96], [-5.83, 1.78, 12.98], [-4.17, 0.29, 14.23], [-4.17, 3.19, 14.4], [-5.83, 4.68, 15.66], [-4.17, 1.71, 15.67], [-5.83, 1.39, 16.69], [-4.17, 4.4, 17.6], [-5.83, 4.08, 18.62], [-4.17, 1.11, 18.64], [-5.83, 2.61, 19.89], [-5.83, 5.5, 20.06], [-4.17, 4.01, 21.32], [-5.83, 1.18, 21.33], [-4.17, 1.5, 22.35], [-5.8, 4.32, 23.27], [-4.14, 4.67, 24.29], [-5.82, 1.85, 24.29], [-4.2, 0.34, 25.62], [-4.08, 3.24, 25.75], [-5.84, 4.66, 26.83], [-4.21, 1.76, 27.12], [-5.92, 2.42, 27.84], [-0.83, 4.41, 6.52], [-2.5, 3.94, 7.22], [-0.83, 0.88, 7.47], [-2.5, 2.44, 8.52], [-2.5, 5.42, 8.84], [-0.83, 3.9, 9.96], [-2.5, 1.1, 10.08], [-0.83, 1.49, 11.06], [-2.5, 4.29, 11.95], [-0.83, 4.61, 12.96], [-2.5, 1.78, 12.98], [-0.83, 0.29, 14.23], [-0.83, 3.19, 14.4], [-2.5, 4.68, 15.66], [-0.83, 1.71, 15.67], [-2.5, 1.39, 16.69], [-0.83, 4.4, 17.6], [-2.5, 4.08, 18.62], [-0.83, 1.11, 18.64], [-2.5, 2.61, 19.89], [-2.5, 5.5, 20.06], [-0.83, 4.01, 21.32], [-2.5, 1.18, 21.33], [-0.83, 1.5, 22.35], [-2.52, 4.31, 23.24], [-0.85, 4.63, 24.23], [-2.51, 1.81, 24.31], [-0.87, 0.29, 25.51], [-0.86, 3.21, 25.69], [-2.45, 4.7, 26.95], [-0.82, 1.76, 27.0], [-2.47, 1.25, 27.88], [-7.5, 4.41, 6.52], [-9.16, 3.94, 7.22], [-7.5, 0.88, 7.47], [-9.17, 2.44, 8.52], [-9.17, 5.42, 8.84], [-7.5, 3.9, 9.96], [-9.16, 1.1, 10.08], [-7.5, 1.49, 11.06], [-9.17, 4.29, 11.95], [-7.5, 4.61, 12.96], [-9.17, 1.78, 12.98], [-7.5, 0.29, 14.23], [-7.5, 3.19, 14.4], [-9.17, 4.68, 15.66], [-7.5, 1.71, 15.67], [-9.17, 1.39, 16.69], [-7.5, 4.4, 17.6], [-9.17, 4.08, 18.62], [-7.5, 1.11, 18.64], [-9.17, 2.61, 19.89], [-9.17, 5.5, 20.06], [-7.5, 4.01, 21.32], [-9.17, 1.18, 21.33], [-7.5, 1.5, 22.35], [-9.17, 4.33, 23.23], [-7.5, 4.68, 24.21], [-9.18, 1.81, 24.29], [-7.42, 0.34, 25.52], [-7.57, 3.25, 25.61], [-9.17, 4.73, 26.85], [-7.52, 1.79, 26.96], [-9.15, 1.24, 27.73], [-6.89, 2.89, 51.1], [-5.23, 5.34, 50.22], [-7.63, 4.34, 50.3], [-7.74, 1.53, 50.29], [-5.26, 2.91, 50.32], [-8.54, 0.0, 49.64], [-5.23, 0.35, 48.5], [-8.55, 0.21, 47.8], [-6.08, 1.78, 47.77], [-6.04, 4.72, 47.67], [-8.57, 3.2, 47.73], [-6.89, 3.23, 47.02], [-8.57, 0.34, 45.96], [-6.9, 3.24, 45.21], [-4.4, 4.69, 45.2], [-4.4, 1.79, 45.21], [-6.9, 0.34, 45.2], [-5.23, 0.34, 44.45], [-6.9, 3.24, 43.36], [-5.23, 0.34, 42.61], [-7.73, 4.69, 42.61], [-7.73, 1.79, 42.61], [-5.23, 3.24, 42.61], [-8.56, 0.34, 41.86], [-5.24, 0.34, 40.77], [-8.57, 0.34, 40.01], [-6.06, 1.79, 40.01], [-6.07, 4.69, 40.01], [-8.57, 3.24, 40.01], [-6.9, 3.24, 39.26], [-8.57, 0.34, 38.17], [-6.9, 3.24, 37.42], [-4.4, 4.69, 37.42], [-4.4, 1.79, 37.42], [-6.9, 0.34, 37.42], [-5.23, 0.34, 36.67], [-6.9, 3.24, 35.57], [-5.23, 0.34, 34.82], [-7.73, 4.69, 34.82], [-7.73, 1.79, 34.82], [-5.23, 3.24, 34.82], [-8.56, 0.34, 34.08], [-5.27, 0.31, 32.98], [-8.57, 0.43, 32.25], [-6.11, 1.76, 32.18], [-6.09, 4.65, 32.18], [-8.6, 3.27, 32.07], [-6.9, 3.22, 31.34], [-8.61, 0.64, 30.44], [-6.52, 2.82, 29.56], [-4.38, 4.43, 29.88], [-4.5, 1.36, 29.96], [-6.92, 0.22, 29.8], [-5.28, 5.72, 28.98], [-1.89, -0.0, 51.1], [-0.23, 2.45, 50.22], [-2.63, 1.44, 50.3], [-2.74, 4.43, 50.29], [-0.26, 0.01, 50.32], [-3.54, 2.9, 49.64], [-0.23, 3.24, 48.5], [-3.55, 3.11, 47.8], [-1.08, 4.67, 47.77], [-1.04, 1.82, 47.67], [-3.58, 0.31, 47.73], [-1.89, 0.34, 47.02], [-3.57, 3.24, 45.96], [-1.9, 0.34, 45.21], [-9.4, 1.79, 45.2], [-9.4, 4.69, 45.21], [-1.9, 3.24, 45.2], [-0.23, 3.24, 44.45], [-1.9, 0.34, 43.36], [-0.23, 3.24, 42.61], [-2.73, 1.79, 42.61], [-2.73, 4.69, 42.61], [-0.23, 0.34, 42.61], [-3.56, 3.24, 41.86], [-0.24, 3.24, 40.77], [-3.57, 3.24, 40.01], [-1.07, 4.69, 40.01], [-1.07, 1.79, 40.01], [-3.57, 0.34, 40.01], [-1.9, 0.34, 39.26], [-3.57, 3.24, 38.17], [-1.9, 0.34, 37.42], [-9.4, 1.79, 37.42], [-9.4, 4.69, 37.42], [-1.9, 3.24, 37.42], [-0.23, 3.24, 36.67], [-1.9, 0.34, 35.57], [-0.23, 3.24, 34.82], [-2.73, 1.79, 34.82], [-2.73, 4.69, 34.82], [-0.23, 0.34, 34.82], [-3.57, 3.24, 34.1], [-0.21, 3.25, 32.98], [-3.57, 3.16, 32.28], [-1.04, 4.7, 32.2], [-1.06, 1.81, 32.21], [-3.57, 0.28, 32.24], [-1.9, 0.35, 31.45], [-3.54, 2.92, 30.47], [-2.07, 0.73, 29.63], [-9.48, 2.17, 29.62], [-9.55, 4.94, 29.9], [-1.84, 3.35, 29.87], [-0.39, 3.71, 28.8]], "largest_force_eV_per_A": 0.056}, "run_times": ["structure search with the learned potential PET-MAD and D3 (204 atoms): 367 s on 16 vCPUs (AMD EPYC).", "r²SCAN+rVV10 potentials and edges of a bulk crystal in our DFT code, 2 runs (6 to 16 atoms): 6 to 10 s each on 16 vCPUs (AMD EPYC, Intel Xeon).", "HSE06 band edges of a bulk crystal in our DFT code, 2 runs (6 to 16 atoms): 8 to 9 s each on 16 vCPUs (AMD EPYC).", "r²SCAN+rVV10 relaxation of a slab in our DFT code, 3 runs (96 to 204 atoms): 127 to 1,207 s each on 16 vCPUs (Intel Xeon).", "r²SCAN+rVV10 single point of a slab in our DFT code, 3 runs (96 to 204 atoms): 72 to 475 s each on 16 vCPUs (Intel Xeon)."]}